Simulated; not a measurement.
{"reaction": "In(CH3)F2 + Al(CH3)3 → In(CH3)2F + Al(CH3)2F", "what": "Exchange of ligands in the gas: F on In changes places with CH3 on the Al of Al(CH3)3.", "about": "One reaction of two uncharged molecules in the gas. The first is a precursor for atomic layer or chemical vapour deposition, a fragment of one or the product of its earlier exchanges, and the other a co-reactant, etchant, by-product or radical that it may meet. Such reactions run where doses overlap, and are only analogues of those on a surface. The reaction was listed by rule, so the same pair may react faster in another way, and its molecules may never have been made. Each is taken as a monomer, though some, such as BH3 and many of Al's, dimerise. Formulas show which atoms are joined, and no multiple bonds.", "method": {"program": "PySCF 2.15.1, in Gaussian basis sets with density fitting. Elements beyond Kr have scalar-relativistic core potentials, and lighter ones no relativity.", "search": "The learned potential OrbMol-v2 searched each molecule's shapes, conformers and spins. It sought the path from random guesses with the bonds half made, and by drawing the free molecules together, and followed each saddle down on both sides. Isomers of one complex are taken to interconvert freely.", "structures": "The lowest few forms of each molecule and the lowest path's saddles were relaxed in ωB97X-D3(BJ), in def2-TZVP with def2-SVP on C and H. So were that path's intermediates, and the reactants' complex and the deepest one where the potential binds them by over 34 kJ/mol, in one whole spin. That functional also gave the harmonic vibrations (by finite differences), the dipoles, the Mayer bond orders and the Hirshfeld charges, whose free atoms are spherical, spin-restricted Hartree–Fock ones.", "energies": "Single points on those structures in def2-TZVPD, with no counterpoise correction. ωB97M-V is the main method, and each molecule has the spin that is lowest in it. Open shells are unrestricted, and so is a singlet saddle, pair's complex or molecule with a partly filled d shell, where ωB97X-D3(BJ) finds that lower. Those states were tested for stability only in that functional, from which the others start. The d⁰ molecules of Cr, Ru and Os were tested too, unless a doubt says otherwise, but are taken as open shells only where all four functionals prefer that by 8 kJ/mol or more, since exact exchange favours it. Other singlet molecules are restricted and untested. r²SCAN has no exact exchange, and usually puts barriers too low. Spin–orbit coupling is left out, but for the levels of free O, OH and halogen atoms, which are from separate first-order PBE0 runs in our DFT code.", "CCSD(T)": "On restricted Hartree–Fock orbitals with a frozen core, in def2-TZVPP, plus MP2's change on going to def2-QZVPP. It isn't extrapolated to a complete basis. Transition metals' outer s and p shells, and the d shells of Ga to Br and In to I, are correlated in these valence bases with no counterpoise correction, which overbinds their saddles and complexes (by up to 26 kJ/mol, or 39%, in a few tests in MP2).", "thermal_terms": "Ideal gases at 1 bar, of rigid rotors with unscaled harmonic vibrations, each in one conformer. The entropy of modes under about 100 cm⁻¹ is damped by Grimme's formula. All the methods share these terms.", "rates": "Transition-state theory from the free reactants over each saddle, with Eckart's tunnelling. That is in series with their meeting, as hard spheres 5 Å across, and with the products' parting, by detailed balance with such a meeting (or for a single product, with its falling apart at kT/h). They're forward rates, in the limit of high pressure, with any complex in a steady state. An error of 10 kJ/mol changes one eightfold at 300 °C. The shared entropies' error can be tenfold too, and isn't in the spread."}, "known_errors": ["Against measurements on small molecules, ωB97M-V missed three of our five marks. Its reaction enthalpies are off by 7 kJ/mol on average (8%) in 27 cases with no transition metal, which passed, and by 20 (24%) in 14 with one, which missed. Its 16 rates of abstraction are off threefold on average, which passed. Its 12 other rates are off twentyfold, and their changes between like cases by 106%, which missed. The worst are its only two of transition metals: Ti(NMe2)4 with NH3 is ten million times too slow, for no known reason, and Fe(CO)4 with H2, which changes spin, 20,000 times too fast. Its 20 activation energies are off by 7 kJ/mol (42%), which missed. In that order CCSD(T), which lacks that Ti case, is off by 6%, 16%, elevenfold, eightfold and 21%. Four more cases have no calculated rate. Nearly all the rates are of silanes and germanes, and none is of Mo, W, Ru, Rh or Ir, nor of an exchange between centres, a silylation, an addition to an oxo or a transfer of O.", "In 47 random cases with a rate, most of them small, a separate search from other random starts gave one over ten times higher in 1 (2%), by 300,000 times, and over ten times lower in 2.", "DFT refines only the potential's lowest saddle for a stage, unless that fails. "], "molecules": {"In(CH3)F2": {"spin": "singlet", "reacting_bonds": ["In–F 1.95 Å, order 0.84"], "charges_e": ["In +0.81"], "dipole_D": 4.62, "symmetry_number": 2}, "Al(CH3)3": {"spin": "singlet", "reacting_bonds": ["Al–C 1.96 Å, order 1.05"], "dipole_D": 0.01, "symmetry_number": 6}, "In(CH3)2F": {"spin": "singlet", "reacting_bonds": ["In–C 2.12 Å, order 1.06"], "charges_e": ["In +0.68"], "dipole_D": 3.74, "symmetry_number": 2}, "Al(CH3)2F": {"spin": "singlet", "reacting_bonds": ["Al–F 1.67 Å, order 1.06"], "charges_e": ["Al +0.65"], "dipole_D": 1.97, "symmetry_number": 2}}, "reaction_enthalpy_at_298_K_kJ_mol": {"ωB97M-V": -119.7, "PW6B95-D3(BJ)": -119.8, "PBE0-D3(BJ)": -117.7, "r²SCAN-D4": -117.4, "CCSD(T)": -125.8, "range": "8.4 kJ/mol, 7% of their mean size", "signs": "agree"}, "of_which_zero_point_kJ_mol": 2.8, "reaction_entropy_at_298_K_J_mol_K": 6.0, "ωB97M-V_reaction_free_energy_at_1_bar_kJ_mol": {"100 °C": -122.0, "200 °C": -122.6, "300 °C": -123.2, "400 °C": -123.8}, "paths": [{"whole_spin": "singlet", "tries": 64, "path": "The lowest found. A lower one may exist.", "stages": [{"no_barrier": "On the potential the free reactants can fall together into the products' complex with no barrier. ωB97X-D3(BJ) single points at 24 places on that approach, from +2 to -342 kJ/mol over those molecules in their lowest spins, show none over 4 kJ/mol, though one between two of them wouldn't show, and that functional and basis tend to bind more than ωB97M-V does."}], "lowest_complexes_found": [{"what": "the products' complex", "enthalpy_over_the_free_reactants_at_298_K_kJ_mol": {"ωB97M-V": -323.4, "PW6B95-D3(BJ)": -321.3, "PBE0-D3(BJ)": -315.3, "r²SCAN-D4": -326.7, "range": "11.4 kJ/mol, 4% of their mean size", "signs": "agree"}, "entropy_at_298_K_J_mol_K": -178.4, "parting": ["In–F 2.20 Å, order 0.27", "Al–C 4.07 Å, order 0.00"], "forming": ["In–C 2.11 Å, order 1.10", "Al–F 1.80 Å, order 0.66"], "other_bonds_between_the_two": ["F–Al 1.80 Å, order 0.66"], "charge_on_the_first_reactants_atoms_e": 0.05}, {"what": "the reactants' complex", "enthalpy_over_the_free_reactants_at_298_K_kJ_mol": {"ωB97M-V": -29.3, "PW6B95-D3(BJ)": -27.5, "PBE0-D3(BJ)": -32.2, "r²SCAN-D4": -34.8, "range": "7.3 kJ/mol, 24% of their mean size", "signs": "agree"}, "entropy_at_298_K_J_mol_K": -181.1, "parting": ["In–F 1.95 Å, order 0.83", "Al–C 2.21 Å, order 0.56"], "forming": ["In–C 2.27 Å, order 0.56", "Al–F 3.99 Å, order 0.00"], "other_bonds_between_the_two": ["In–Al 2.65 Å, order 0.21", "C–Al 2.22 Å, order 0.54"], "charge_on_the_first_reactants_atoms_e": -0.08}]}], "rates": {"no_saddle": "The methods enter only by the reaction's free energy, so their agreement says nothing of the rate's error.", "°C": [100, 200, 300, 400], "log10_rate_constant_cm3_per_molecule_and_s": {"hard spheres": [-9.5, -9.5, -9.4, -9.4]}, "ωB97M-V_log10_chance_per_collision": [0.0, 0.0, 0.0, 0.0], "ωB97M-V_limited_at_300_°C_by": "the reactants' meeting, so this is only a ceiling, and the need to line up can make the real rate far lower"}, "doubts": ["Some of these results are doubtful; see the notes after them."], "notes_on_the_results": {"doubts": ["At 100 °C and 1 bar a complex's free energy in ωB97M-V is 135 kJ/mol under both the free reactants' and the products'. So once collisions have cooled it the pair can be held there, and the products may come far more slowly than this rate, which counts only free reactants."]}, "run_times": ["search over shapes, conformers and spins, with the learned potential OrbMol-v2, 4 runs (7 to 13 atoms): 15 to 26 s each on 4 vCPUs (AMD EPYC, Intel Xeon).", "ωB97X-D3(BJ) relaxations and vibrations, and single points in four functionals, in PySCF, 4 runs (7 to 13 atoms): 127 to 320 s each on 4 vCPUs (AMD EPYC, Intel Xeon).", "search for a reaction's path, with the learned potential OrbMol-v2 (20 atoms): 411 s on 16 vCPUs (AMD EPYC).", "ωB97X-D3(BJ) single points along a path, in PySCF (20 atoms): 624 s on 8 vCPUs (AMD EPYC).", "ωB97X-D3(BJ) relaxation of a complex, its vibrations, and single points in four functionals, in PySCF, 2 runs (20 atoms): 1,639 to 1,846 s each on 8 vCPUs (AMD EPYC, Intel Xeon).", "CCSD(T) in a triple-zeta basis, and MP2 in that and a quadruple-zeta one, in PySCF, 4 runs (7 to 13 atoms): 152 to 398 s each on 8 vCPUs (AMD EPYC)."]}